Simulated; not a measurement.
{"series": "Adsorption of the hydrogen halides on 4H-SiC(0001), with one OH on each top Si atom, beyond DFT", "what_changes": "the halogen", "about": "These values are gathered from the members' own records, and the series may have further members that aren't given here. A pair of members is compared in the methods that have both. The methods disagree on it if two put it in opposite orders, each by more than any stated margin, and it's otherwise too close to tell if one is within that margin. Signs are counted likewise. A percentage is null where the mean size is within the margin. Agreement between methods doesn't show that they're right.", "quantities": [{"quantity": "adsorption energy, in eV", "methods_and_checks": ["Plane-wave PAW DFT, with one adsorbate in a periodic slab's cell. A learned potential proposed the poses, r²SCAN+rVV10 relaxed the best, and the other functionals took its lowest structure, which they relaxed again on metals and left as it was elsewhere, so another form may be lower in them. Each value is for the lowest structure found in which the adsorbate stays whole, counted from the clean slab and the free adsorbate, and is negative for binding. A member that reacted in every start, or in effect in its lowest structure, is missing. Reactions weren't searched for and no barrier was calculated, so a member with no remark on a lower product may be only metastable too. Members can also differ in their cell, as each one's coverage shows, and unlike surfaces in their slab's thickness and in how fully they're ended. The methods beyond DFT are single points on r²SCAN+rVV10's structures. The RPA takes the whole slab and PBEsol's orbitals, and rSE adds renormalised single excitations. A CCSD(T)-corrected value is RPA+rSE's on the slab, or failing that r²SCAN+rVV10's, plus CCSD(T)'s difference from it on a capped cluster."], "members": [{"member": "HF", "note": "1.0 per nm²; hydrogen-bonded; in r²SCAN+rVV10 its class is unchecked against measurements; in CCSD(T) its class is unchecked against measurements", "CCSD(T)-corrected": -0.4, "RPA+rSE": -0.46, "RPA": -0.33, "r²SCAN+rVV10": -0.53, "rev-vdW-DF2": -0.48, "RPBE-D3": -0.36, "HSE06-D3": -0.47, "ωB97M-V": -0.43}, {"member": "HCl", "note": "1.0 per nm²; hydrogen-bonded; in r²SCAN+rVV10 its class is unchecked against measurements; in CCSD(T) its class is unchecked against measurements", "CCSD(T)-corrected": -0.26, "RPA+rSE": -0.26, "RPA": -0.19, "r²SCAN+rVV10": -0.34, "rev-vdW-DF2": -0.29, "RPBE-D3": -0.29, "HSE06-D3": -0.33, "ωB97M-V": -0.29}], "agreement": {"margin": 0.05, "all methods": {"on_each_member's_sign": {"agree": 2, "disagree": 0}, "on_each_pair's_order": {"agree": 1, "disagree": 0}}, "RPA+rSE against CCSD(T)-corrected": {"on_each_member's_sign": {"agree": 2, "disagree": 0}, "on_each_pair's_order": {"agree": 1, "disagree": 0}, "mean_difference": -0.03, "mean_absolute_difference_as_percent_of_the_mean_size": 9.1, "mean_absolute_difference_in_changes_between_members_as_percent_of_their_mean_size": 42.9}, "RPA against CCSD(T)-corrected": {"on_each_member's_sign": {"agree": 2, "disagree": 0}, "on_each_pair's_order": {"agree": 1, "disagree": 0}, "mean_difference": 0.07, "mean_absolute_difference_as_percent_of_the_mean_size": 21.2, "mean_absolute_difference_in_changes_between_members_as_percent_of_their_mean_size": 0.0}, "r²SCAN+rVV10 against CCSD(T)-corrected": {"on_each_member's_sign": {"agree": 2, "disagree": 0}, "on_each_pair's_order": {"agree": 1, "disagree": 0}, "mean_difference": -0.105, "mean_absolute_difference_as_percent_of_the_mean_size": 31.8, "mean_absolute_difference_in_changes_between_members_as_percent_of_their_mean_size": 35.7}, "rev-vdW-DF2 against CCSD(T)-corrected": {"on_each_member's_sign": {"agree": 2, "disagree": 0}, "on_each_pair's_order": {"agree": 1, "disagree": 0}, "mean_difference": -0.055, "mean_absolute_difference_as_percent_of_the_mean_size": 16.7, "mean_absolute_difference_in_changes_between_members_as_percent_of_their_mean_size": 35.7}, "RPBE-D3 against CCSD(T)-corrected": {"on_each_member's_sign": {"agree": 2, "disagree": 0}, "on_each_pair's_order": {"agree": 1, "disagree": 0}, "mean_difference": 0.005, "mean_absolute_difference_as_percent_of_the_mean_size": 10.6, "mean_absolute_difference_in_changes_between_members_as_percent_of_their_mean_size": 50.0}, "HSE06-D3 against CCSD(T)-corrected": {"on_each_member's_sign": {"agree": 2, "disagree": 0}, "on_each_pair's_order": {"agree": 1, "disagree": 0}, "mean_difference": -0.07, "mean_absolute_difference_as_percent_of_the_mean_size": 21.2, "mean_absolute_difference_in_changes_between_members_as_percent_of_their_mean_size": 0.0}, "ωB97M-V against CCSD(T)-corrected": {"on_each_member's_sign": {"agree": 2, "disagree": 0}, "on_each_pair's_order": {"agree": 1, "disagree": 0}, "mean_difference": -0.03, "mean_absolute_difference_as_percent_of_the_mean_size": 9.1, "mean_absolute_difference_in_changes_between_members_as_percent_of_their_mean_size": 0.0}}}]}